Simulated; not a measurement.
{"formula": "MnPd7", "space_group": "Cmmm", "property": "magnetic ground state among collinear orders", "method": {"name": "r²SCAN", "program": "dft", "known_error": "On metals of V to Ni other than oxides and halides in our tests, it told rightly whether a magnet has a net moment or is an antiferromagnet in 82 of 96, made strong magnets' net moments 14% too large on average, and gave moments to 13 of 22 that have no magnetic order. Its competing phases and elements may have used one too. Put on one zero, their energies agreed within 0.13 meV per atom in nine of ten, but about one magnetic run in fifty ended in another state."}, "notes": ["The moments are spins alone, and a site's is that within a sphere whose radius is about 0.4 of its atom's shortest bond.", "A label such as Pd1 counts that element's sites, in the structure's order.", "Moments that are too large can reverse the polarisation's sign, as they do in iron.", "In our tests r²SCAN made most magnetic metals' net moments too large, a few by over half. A weak moment can be several times too large, and even a large one may not be real."], "caution": "Some of these results are doubtful; see the notes after them.", "structure": {"cell": {"a": 5.518, "b": 11.062, "c": 3.913}, "sites": [["Mn", "2a", 0, 0, 0], ["Pd", "2b", 0.5, 0, 0], ["Pd", "4i", 0, 0.2464, 0], ["Pd", "8q", 0.2491, 0.1241, 0.5]], "relaxed_in": "r²SCAN", "starting_structure": "a guess, made by putting other elements into another crystal's structure, and relaxing or resizing it with learned potentials"}, "values": {"magnetic_order": "ferromagnetic", "kind_of_order_is_decided_in_this_method": true, "net_moment_μB_per_formula_unit": 6.58, "magnetisation_T": 0.64, "site_moments_μB": {"Mn": 4.2, "Pd1": 0.37, "Pd2": 0.31, "Pd3": 0.35}, "spin_polarisation_at_fermi_level_percent": -58, "list_of_orders": [{"order": "parallel spins", "energy_meV_per_magnetic_atom": 0}, {"order": "spins opposed in none of the Mn–Mn pairs at 3.91 Å, half at 5.52 Å and 1/4 at 6.18 Å", "energy_meV_per_magnetic_atom": 22}, {"order": "spins opposed in none of the Mn–Mn pairs at 3.91 Å, all at 5.52 Å and half at 6.18 Å", "energy_meV_per_magnetic_atom": 29}, {"order": "spins opposed in all of the Mn–Mn pairs at 3.91 Å, all at 5.52 Å and half at 6.18 Å", "energy_meV_per_magnetic_atom": 32}]}, "ground_state": {"method": "r²SCAN", "program": "dft", "energy_above_hull_meV_per_atom": 3}, "notes_on_the_results": {"notes": ["By their coarse meshes of k-points, the list's energies can be several meV off.", "The polarisation is averaged over about 0.1 eV, and is negative since it favours the minority spin.", "This is the lowest state found from eight collinear starts. The list's distances and energies, per Mn, are from rougher runs with fewer k-points, on the structure relaxed from parallel spins. With the two compared states relaxed and with the full k-points, the best other state of short period lies 27 meV per Mn higher. An order that turns over less often, as with two layers up and two down, lies closer to parallel spins, at +22 meV per Mn in the rougher runs, but isn't counted as the best other state. The list leaves out further states, from +32 up."]}}